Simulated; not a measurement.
{"formula": "Sc5Pd9Si7", "space_group": "P-6", "property": "plasma frequency and Fermi velocity", "method": {"name": "r²SCAN", "program": "The DFT code and BoltzTraP2 26.3.1", "known_error": "In our tests on 28 metals, its plasma frequencies missed the measured ones by 13% in the median and were mostly too high, most of all in the magnets Fe and FeSn, at 1.7 and 2.6 times the measured."}, "notes": ["BoltzTraP2 interpolated the bands from 493 irreducible k-points. The sums over the Fermi surface are at 300 K, without spin–orbit coupling. The plasma frequency is Drude's, unscreened. All electrons are taken to have one mean free path λ, which isn't calculated. Correlations that make electrons heavier are left out."], "values": {"plasma_frequency_eV": 1.31, "rms_fermi_velocity_1e5_m_per_s": 1.89, "resistivity_times_mean_free_path_1e-16_ohm_m2": 58.8, "lowest_plasma_frequency_eV": 1.19, "highest_plasma_frequency_eV": 1.54, "resistivity_times_mean_free_path_along_best_axis_1e-16_ohm_m2": 42.0, "resistivity_times_mean_free_path_along_worst_axis_1e-16_ohm_m2": 73.5}, "structure": {"cell": {"a": 9.937, "c": 3.905}, "sites": [["Sc", "1a", 0, 0, 0], ["Sc", "1d", "1/3", "2/3", 0.5], ["Sc", "3j", 0.4393, 0.2089, 0], ["Pd", "3j", 0.1125, 0.7309, 0], ["Pd", "3k", 0.0267, 0.2637, 0.5], ["Pd", "3k", 0.499, 0.454, 0.5], ["Si", "1f", "2/3", "1/3", 0.5], ["Si", "3j", 0.0944, 0.4775, 0], ["Si", "3k", 0.2367, 0.2148, 0.5]], "relaxed_in": "r²SCAN", "starting_structure": "a guess, made by putting other elements into another crystal's structure, and relaxing or resizing it with learned potentials"}, "ground_state": {"method": "r²SCAN", "program": "dft", "energy_above_hull_meV_per_atom": 0, "magnetic_order": "none"}, "notes_on_the_results": {"notes": ["The plasma frequency is 1.19 eV in the ab plane and 1.54 along c, with a root mean square of 1.31. On their own k-mesh, these sums have 0.29 states per eV and atom at the Fermi level.", "The resistivity times λ is 73.5 × 10⁻¹⁶ Ω m² in the ab plane and 42.0 along c, with a harmonic mean of 58.8."]}, "run_times": {"this_property": ["r²SCAN single point with band energies, 7 runs (21 atoms, 160 k-points): from 20 s (bands at 35 k-points) to 1.9 min (bands at 320 k-points) on 16 vCPUs (AMD EPYC), summing to 7.6 min.", "BoltzTraP2, band interpolation and Boltzmann transport, 4 runs (21 atoms, 9 bands): from 3 s (35 irreducible k-points) to 4 s (493 irreducible k-points) on 4 vCPUs (AMD EPYC), summing to 15 s.", "Together these used 2.1 vCPU-hours."]}}